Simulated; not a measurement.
{"formula": "Pd4Pt4Al", "space_group": "I4/mmm", "property": "Bader charges", "method": {"name": "r²SCAN, with Bader's analysis of the density", "program": "our DFT code", "known_error": "In our tests on over 100 crystals, our DFT code's and VASP's mean charges of an element differed by 0.01 e in the median, and by about 0.3 e at most, in perchlorates, where our DFT code's match a calculation with all the electrons."}, "notes": ["A Bader charge is not an oxidation state: in a salt it's usually smaller, and in an alloy it also counts how the atoms share the space.", "Our own script averages the atoms' charges, and gives any maximum of the density on a bond between two like atoms of a non-metal or metalloid to those atoms.", "Electrons between the atoms, as in an electride, count as an atom's unless the density has a maximum there.", "The values leave out spin–orbit coupling."], "caution": "The crystal's structure or ground state is in some doubt; see the notes after the results.", "structure": {"cell": {"a": 8.29, "c": 3.88}, "sites": [["Pd", "8h", 0.337, 0.337, 0], ["Pt", "8i", 0.3298, 0, 0], ["Al", "2a", 0, 0, 0]], "relaxed_in": "r²SCAN", "starting_structure": "a guess, made by putting other elements into another crystal's structure, and relaxing or resizing it with learned potentials"}, "values": {"mean_charges_e": {"Pd": -0.16, "Pt": -0.35, "Al": 2.06}, "mean_basin_volumes_Å3": {"Pd": 14.9, "Pt": 17.0, "Al": 5.7}}, "ground_state": {"method": "r²SCAN", "program": "our DFT code", "energy_above_hull_meV_per_atom": 4, "magnetic_order": "none"}, "notes_on_the_results": {"notes": ["The remaining notes are on the crystal's structure and ground state.", "Learned potentials relaxed some other structures of this formula and put them higher, and DFT didn't calculate them, so one may still be lower."]}, "run_times": {"this_property": ["Our DFT code, r²SCAN single point with Bader charges (9 atoms, 648 k-points): 25 s on 4 vCPUs (AMD EPYC)."]}}